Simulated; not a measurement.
{"formula": "Ba6Ga5", "space_group": "Immm", "property": "Bader charges", "method": {"name": "r²SCAN, with Bader's analysis of the density", "program": "our DFT code", "known_error": "In our tests on over 100 crystals, our DFT code's and VASP's mean charges of an element differed by 0.01 e in the median, and by about 0.3 e at most, in perchlorates, where our DFT code's match a calculation with all the electrons."}, "notes": ["Sites are numbered by element in the order of the structure's list, and are given only where an element's atoms differ by 0.05 e or more.", "A Bader charge is not an oxidation state: in a salt it's usually smaller, and in an alloy it also counts how the atoms share the space.", "Our own script averages the atoms' charges, and gives any maximum of the density on a bond between two like atoms of a non-metal or metalloid to those atoms.", "Electrons between the atoms, as in an electride, count as an atom's unless the density has a maximum there."], "caution": "The crystal's structure or ground state is in some doubt; see the notes after the results.", "values": {"mean_charges_e": {"Ba": 1.07, "Ga": -1.28}, "charges_of_unlike_sites_e": {"Ga1": -1.54, "Ga2": -1.07, "Ga3": -1.37}, "mean_basin_volumes_Å3": {"Ba": 33.1, "Ga": 42.3}}, "structure": {"cell": {"a": 5.748, "b": 8.249, "c": 17.285}, "sites": [["Ba", "4g", 0, 0.2435, 0], ["Ba", "8l", 0, 0.2504, 0.3355], ["Ga", "2b", 0, 0.5, 0.5], ["Ga", "4i", 0, 0, 0.1723], ["Ga", "4j", 0.5, 0, 0.3267]], "relaxed_in": "r²SCAN", "starting_structure": "a guess, made by putting other elements into a known structure and scaling its cell"}, "ground_state": {"method": "r²SCAN", "program": "our DFT code", "energy_above_hull_meV_per_atom": 112, "magnetic_order": "ferrimagnetic"}, "notes_on_the_results": {"notes": ["The remaining notes are on the crystal's structure and ground state.", "DFT often gives a metal weak moments that the real one lacks, so this one's may not be real."]}, "run_times": {"this_property": ["Our DFT code, r²SCAN single point with Bader charges (11 atoms, 240 k-points, spin-polarised): 50 s on 16 vCPUs (AMD EPYC)."]}}